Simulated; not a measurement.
{"material": "Pm-3m YZn(110) on Fd-3m La₂Zr₂O₇(110)", "family": "metals on semiconductors and insulators", "design": {"substrate": "La2Zr2O7", "film": "YZn", "fit": 1}, "method": "One abrupt interface between two stoichiometric slabs in vacuum, at 0 K, with the film strained to the substrate. Indices are on the axes of each space group's standard setting. Each crystal was relaxed beforehand in r²SCAN+rVV10 in VASP. The learned potential PET-MAD ranked its faces and endings, and with D3 chose the arrangement, and but for magnetic metals and some other magnets set the film's thinning and inner displacements and each slab's far face, which DFT holds as they are. r²SCAN+rVV10 in our DFT code (PAW, 480 eV, dipole correction) relaxed up to 6 Å on each side of the interface, and the same atoms of each slab alone, for up to three pairs of endings. The values are those of the pair with the highest work of separation less the cost of its two cuts, which is the potential's less what the bare slabs gain in DFT. Band edges are those of the unstrained bulk crystals in HSE06, plus any spin–orbit shift from r²SCAN in VASP, lined up by the atoms' potentials in each slab's middle, and followed to the interface along any field there.", "check_against_measurements": {"summary": "The barriers were compared with published measurements on 249 pairs, whatever face was measured and with a pair's two barriers related by its measured gap, and were 0.45 eV off for electrons and 0.53 for holes (root mean square), with the largest misses on wide gaps. Their differences between two substrates under one metal beat predicting none, though for electrons only narrowly without the gaps of over 5 eV, but those between two metals on one substrate didn't: they were 0.44 eV off against 0.38, though 70% of those measured at 0.2 eV or more had the right sign. The works were compared with those of 62 pairs, mostly from liquid drops on ceramics or glass and then raised by 28% (the median by which the solid metals' calculated surface energies exceed their liquids' measured surface tensions), and were 0.76 J/m² too high on average, most of all on nitrides, SiC and diamond, and their differences were worse than predicting none (1.04 against 0.54 J/m²). The dipole is unchecked. Where two metals' barriers were calculated to differ by 0.65 eV or more, the measured difference was typically a third of that, so a ranking of metals is the calculation's, and may not hold in real contacts. The 25 electron barriers that were calculated at 0.6 eV or less, with 1.5 eV or more for holes, were 0.5 eV too low on average. About a fifth of the library was added after this comparison: most of its magnets, ordered alloys and semimetals, every crystal of over 24 atoms, and those with Pr, Nd or a noble gas. Eleven electron barriers with those metals, seven of them Cr's, were then 0.77 eV off, or 0.43 without Cr on BN, which was 2.2 eV too low. Three more were stopped unfinished.", "properties": {"electron barrier": {"bar": "missed, with an error in a change of substrate of 0.63 eV, against a bar of 0.40 and 1.31 for predicting no change", "least_change_taken_as_resolved": "0.65 eV"}, "hole barrier": {"bar": "missed, with an error in a change of substrate of 0.80 eV, against a bar of 0.40 and 1.71 for predicting no change", "least_change_taken_as_resolved": "0.8 eV"}}, "failed": {"a barrier's change between two metals on one substrate": "an error of 0.44 eV, against a bar of 0.40 and 0.38 for predicting no change", "work of separation": "an error in a change of 1.04 J/m², against a bar of 0.45 and 0.54 for predicting no change"}}, "known_limit": "Against measurements of liquid metals on crystals with a gap, this method's works of separation did worse than predicting no change. They are those of ideal, clean faces, and can be many times the measured ones, above all on diamond, SiC and nitrides. Our DFT code often warns that a k-mesh, which is shifted off Γ, lacks the crystal's symmetry. For 107 bulk crystals with that warning, the HSE06 gaps were within 0.1 eV of VASP's. Its effect on the slabs is untested.", "warnings": ["Nothing tests how far the two crystals would react in time, or whether this interface could be grown. Other faces, endings or oxygen contents can give very different values."], "caution": "Some of these results are doubtful; see the notes after them.", "substrate": {"formula": "La2Zr2O7", "space_group": "Fd-3m", "lattice_lengths_A": [10.784, 10.784, 10.784], "face": "(110)", "cells_in_the_ending": 1, "outer_planes_before_relaxing": "O₂, LaZr at 0.3 Å, O₂ at 0.7 Å, La₂Zr₂O₆ at 2.2 Å (the cut goes through a plane of O₄, and leaves it partly filled, with O₂)", "on_the_relaxed_bare_face": "each element's outermost atom lies at a depth of 0.0 Å for O, 0.2 Å for La and 0.3 Å for Zr", "hse06_gap_eV": 5.55, "r2scan_rvv10_gap_without_spin_orbit_coupling_eV": 4.49, "spin_orbit_coupling_included": true, "bare_ionisation_energy_eV": 6.64, "bare_electron_affinity_eV": 1.1}, "film": {"formula": "YZn", "space_group": "Pm-3m", "lattice_lengths_A": [3.553, 3.553, 3.553], "face": "(110)", "cells_in_the_ending": 1, "outer_planes_before_relaxing": "YZn, YZn at 2.5 Å", "on_the_relaxed_bare_face": "each element's outermost atom lies at a depth of 0.0 Å for Y and 0.1 Å for Zn", "note": "The lattice lengths are the unstrained crystal's, and the bare levels the strained film's.", "bare_work_function_eV": 3.71}, "fit": "9 cells of YZn(110) on 2 of La₂Zr₂O₇(110), with [2-21] along [001], in 164.5 Å² and 310 atoms; the film is strained by +1.2% and +1.2% in the plane and −0.8% along its normal", "values": {"electron_barrier_eV": 1.24, "hole_barrier_eV": 4.3, "work_of_separation_J_per_m2": 1.02, "shortest_distance_across_A": 2.12, "interface_dipole_eV": 1.37}, "standard_errors": {}, "definitions": {"electron_barrier_eV": "The substrate's conduction edge less the Fermi level.", "hole_barrier_eV": "The Fermi level less the substrate's valence edge.", "work_of_separation_J_per_m2": "The energy to part the interface into two relaxed slabs, with the film still strained.", "shortest_distance_across_A": "The shortest distance between an atom of the substrate and one of the film.", "interface_dipole_eV": "How far joining raises the film's levels against the substrate's, from where a common vacuum level puts them."}, "search": ["the learned potential PET-MAD, with D3's dispersion, relaxed 32 placings, and has a work of separation of 1.03 J/m² for this one", "La₂Zr₂O₇ ends, before relaxing and in one cell of its face, in O₂, LaZr at 0.3 Å, O₂ at 0.7 Å, La₂Zr₂O₆ at 2.2 Å (the cut goes through a plane of O₄, and leaves it partly filled, with O₂)", "YZn ends, before relaxing and in one cell of its face, in YZn, YZn at 2.5 Å"], "other_endings": [], "bonding": "shortest distance across 2.12 Å (Y–O, the film's atom first); contacts within 1.17 times their covalent radii and 0.7 Å of both atoms' shortest: Y–O 4.3 per nm² at 2.12–2.35 Å, Zn–Zr 1.2 per nm² at 2.85–3.23 Å, Zn–La 1.2 per nm² at 3.04 Å", "structure": {"cell_A": [[0.0, 10.784, 0.0], [-15.25, 0.0, 0.0], [0.0, 0.0, 44.8]], "symbols": "O O La Zr O O La La Zr Zr O O O O O O O O O O La La Zr Zr O O O O La La Zr Zr O O O O O O O O O O La La Zr Zr O O O O La La Zr Zr O O O O O O O O O O La La Zr Zr O O O O La La Zr Zr O O O O O O O O O O La La Zr Zr O O O O La La Zr Zr O O O O O O O O La Zr O O O O La Zr O O La La Zr Zr O O O O O O O O O O La La Zr Zr O O O O La La Zr Zr O O O O O O O O O O La La Zr Zr O O O O La La Zr Zr O O O O O O O O O O La La Zr Zr O O O O La La Zr Zr O O O O O O O O O O La La Zr Zr O O O O La La Zr Zr O O O O O O O O La Zr O O Y Zn Y Zn Y Zn Y Zn Y Zn Y Zn Y Zn Y Zn Y Zn Y Zn Y Zn Y Zn Y Zn Y Zn Y Zn Y Zn Y Zn Y Zn Y Zn Y Zn Y Zn Y Zn Y Zn Y Zn Y Zn Y Zn Y Zn Y Zn Y Zn Y Zn Y Zn Y Zn Y Zn Y Zn Y Zn Y Zn Y Zn Y Zn Y Zn Y Zn Y Zn Y Zn Y Zn Y Zn Y Zn", "substrate_atoms": 220, "positions_from_the_learned_potential_A": [[-1.7, 8.13, 6.59], [-5.93, 8.14, 6.58], [-3.82, 9.62, 6.81], [-7.63, 9.26, 6.91], [-6.13, 0.01, 7.14], [-1.49, 0.01, 7.14], [-5.7, 6.74, 8.59], [-1.93, 6.74, 8.59], [-5.82, 1.2, 8.75], [-1.81, 1.2, 8.75], [-3.82, 8.34, 8.62], [-7.63, 5.55, 8.74], [-7.63, 2.13, 8.68], [-3.81, 0.68, 8.46], [-7.62, 8.57, 8.74], [-3.81, 5.23, 8.67], [-6.03, 10.75, 10.28], [-5.37, 2.71, 10.13], [-2.26, 2.71, 10.13], [-1.6, 10.75, 10.28], [-7.63, 4.05, 10.43], [-3.81, 9.31, 10.67], [-7.63, 9.36, 10.66], [-3.81, 4.12, 10.44], [-1.6, 8.11, 10.91], [-2.24, 5.39, 10.95], [-5.38, 5.39, 10.94], [-6.03, 8.11, 10.92], [-1.91, 1.35, 12.48], [-5.72, 1.35, 12.48], [-1.91, 6.74, 12.48], [-5.72, 6.74, 12.48], [-7.63, 2.7, 12.48], [-3.81, 0.0, 12.48], [-3.81, 7.63, 12.48], [-7.63, 5.85, 12.48], [-3.81, 3.16, 12.48], [-7.63, 10.32, 12.48], [-2.23, 5.39, 14.06], [-1.58, 8.09, 14.06], [-6.05, 8.09, 14.06], [-5.39, 5.39, 14.06], [-3.81, 9.44, 14.38], [-7.63, 4.04, 14.38], [-3.81, 4.04, 14.38], [-7.63, 9.44, 14.38], [-5.39, 2.7, 14.71], [-6.05, 0.0, 14.71], [-1.58, 0.0, 14.71], [-2.23, 2.7, 14.71], [-5.72, 6.74, 16.29], [-1.91, 6.74, 16.29], [-5.72, 1.35, 16.29], [-1.91, 1.35, 16.29], [-3.81, 8.09, 16.29], [-7.63, 5.39, 16.29], [-7.63, 2.23, 16.29], [-3.81, 0.46, 16.29], [-7.63, 8.55, 16.29], [-3.81, 4.93, 16.29], [-6.05, 0.0, 17.87], [-5.39, 2.7, 17.87], [-2.23, 2.7, 17.87], [-1.58, 0.0, 17.87], [-7.63, 4.04, 18.19], [-3.81, 9.44, 18.19], [-7.63, 9.44, 18.19], [-3.81, 4.04, 18.19], [-1.58, 8.09, 18.52], [-2.23, 5.39, 18.52], [-5.39, 5.39, 18.52], [-6.05, 8.09, 18.52], [-1.91, 1.35, 20.1], [-5.72, 1.35, 20.1], [-1.91, 6.74, 20.1], [-5.72, 6.74, 20.1], [-7.63, 2.7, 20.1], [-3.81, 0.0, 20.1], [-3.81, 7.63, 20.1], [-7.63, 5.85, 20.1], [-3.81, 3.16, 20.1], [-7.63, 10.32, 20.1], [-2.23, 5.38, 21.63], [-1.6, 8.08, 21.72], [-6.03, 8.09, 21.7], [-5.38, 5.4, 21.66], [-3.82, 9.27, 21.88], [-7.58, 4.1, 22.08], [-3.81, 4.14, 22.11], [-7.59, 9.36, 21.96], [-5.4, 2.76, 22.39], [-5.97, 10.76, 22.3], [-1.65, 10.76, 22.38], [-2.23, 2.74, 22.49], [-5.67, 6.74, 24.04], [-1.95, 6.78, 24.01], [-5.83, 1.29, 23.76], [-1.81, 1.29, 23.83], [-3.83, 8.34, 23.97], [-7.57, 5.52, 23.85], [-7.65, 2.16, 23.91], [-3.82, 0.99, 24.27], [-7.65, 8.62, 23.9], [-3.8, 5.25, 23.89], [-6.2, 10.77, 25.27], [-1.45, 0.26, 25.7], [-3.95, 9.87, 25.74], [-15.24, 9.39, 25.9], [-1.72, 8.18, 26.1], [-5.94, 8.25, 26.13], [-9.32, 8.13, 6.59], [-13.55, 8.14, 6.58], [-11.44, 9.62, 6.81], [-0.0, 9.26, 6.91], [-13.76, 0.01, 7.14], [-9.12, 0.01, 7.14], [-13.32, 6.74, 8.59], [-9.55, 6.74, 8.59], [-13.44, 1.2, 8.75], [-9.44, 1.2, 8.75], [-11.44, 8.34, 8.62], [-15.25, 5.55, 8.74], [-15.25, 2.13, 8.68], [-11.44, 0.68, 8.46], [-15.25, 8.57, 8.74], [-11.44, 5.23, 8.67], [-13.65, 10.75, 10.28], [-13.0, 2.71, 10.13], [-9.88, 2.71, 10.13], [-9.22, 10.75, 10.28], [-0.0, 4.05, 10.43], [-11.44, 9.31, 10.67], [-0.0, 9.36, 10.66], [-11.44, 4.12, 10.44], [-9.22, 8.11, 10.91], [-9.87, 5.39, 10.95], [-13.01, 5.39, 10.94], [-13.65, 8.11, 10.92], [-9.53, 1.35, 12.48], [-13.34, 1.35, 12.48], [-9.53, 6.74, 12.48], [-13.34, 6.74, 12.48], [-15.25, 2.7, 12.48], [-11.44, 0.0, 12.48], [-11.44, 7.63, 12.48], [-15.25, 5.85, 12.48], [-11.44, 3.16, 12.48], [-15.25, 10.32, 12.48], [-9.86, 5.39, 14.06], [-9.2, 8.09, 14.06], [-13.67, 8.09, 14.06], [-13.02, 5.39, 14.06], [-11.44, 9.44, 14.38], [-15.25, 4.04, 14.38], [-11.44, 4.04, 14.38], [-15.25, 9.44, 14.38], [-13.02, 2.7, 14.71], [-13.67, 0.0, 14.71], [-9.2, 0.0, 14.71], [-9.86, 2.7, 14.71], [-13.34, 6.74, 16.29], [-9.53, 6.74, 16.29], [-13.34, 1.35, 16.29], [-9.53, 1.35, 16.29], [-11.44, 8.09, 16.29], [-15.25, 5.39, 16.29], [-15.25, 2.23, 16.29], [-11.44, 0.46, 16.29], [-15.25, 8.55, 16.29], [-11.44, 4.93, 16.29], [-13.67, 0.0, 17.87], [-13.02, 2.7, 17.87], [-9.86, 2.7, 17.87], [-9.2, 0.0, 17.87], [-15.25, 4.04, 18.19], [-11.44, 9.44, 18.19], [-15.25, 9.44, 18.19], [-11.44, 4.04, 18.19], [-9.2, 8.09, 18.52], [-9.86, 5.39, 18.52], [-13.02, 5.39, 18.52], [-13.67, 8.09, 18.52], [-9.53, 1.35, 20.1], [-13.34, 1.35, 20.1], [-9.53, 6.74, 20.1], [-13.34, 6.74, 20.1], [-15.25, 2.7, 20.1], [-11.44, 0.0, 20.1], [-11.44, 7.63, 20.1], [-15.25, 5.85, 20.1], [-11.44, 3.16, 20.1], [-15.25, 10.32, 20.1], [-9.85, 5.37, 21.64], [-9.2, 8.11, 21.66], [-13.69, 8.1, 21.69], [-13.03, 5.37, 21.66], [-11.47, 9.32, 21.9], [-0.03, 4.1, 22.08], [-11.44, 4.11, 22.1], [-0.02, 9.36, 21.98], [-12.97, 2.7, 22.52], [-13.68, 10.76, 22.35], [-9.19, 10.75, 22.33], [-9.9, 2.7, 22.46], [-13.29, 6.62, 23.97], [-9.53, 6.71, 23.8], [-13.41, 1.24, 23.83], [-9.46, 1.25, 23.77], [-11.47, 8.17, 23.85], [-0.04, 5.56, 23.82], [-15.23, 2.12, 23.97], [-11.43, 0.57, 24.0], [-0.01, 8.76, 23.95], [-11.42, 5.16, 23.87], [-13.6, 0.21, 25.74], [-9.2, 0.16, 25.62], [-11.46, 9.54, 25.68], [-7.67, 9.41, 25.79], [-9.39, 7.97, 25.93], [-13.53, 8.05, 26.04], [-10.74, 5.33, 38.22], [-11.59, 8.32, 38.18], [-9.89, 7.72, 35.75], [-12.43, 5.93, 35.8], [-10.74, 5.33, 33.28], [-11.58, 8.33, 33.28], [-9.89, 7.81, 30.93], [-12.36, 5.91, 30.69], [-9.6, 6.92, 27.78], [-11.19, 9.39, 28.7], [-14.13, 6.53, 38.22], [-14.98, 9.52, 38.18], [-13.28, 8.92, 35.75], [-0.57, 7.13, 35.8], [-14.13, 6.53, 33.28], [-14.97, 9.52, 33.28], [-13.23, 9.07, 30.89], [-0.4, 7.22, 30.69], [-13.47, 7.2, 28.05], [-15.04, 9.62, 28.68], [-12.43, 0.54, 38.22], [-13.28, 3.53, 38.18], [-11.58, 2.93, 35.75], [-14.12, 1.14, 35.8], [-12.43, 0.54, 33.28], [-13.28, 3.53, 33.28], [-11.64, 2.88, 30.73], [-14.4, 1.17, 30.62], [-13.13, 0.94, 27.91], [-12.67, 4.23, 28.25], [-2.27, 7.72, 38.22], [-3.11, 10.72, 38.18], [-1.42, 10.12, 35.75], [-3.96, 8.33, 35.8], [-2.26, 7.73, 33.28], [-3.11, 10.72, 33.28], [-1.53, 10.11, 30.87], [-3.99, 8.32, 30.73], [-2.06, 7.62, 28.17], [-3.62, 10.27, 28.68], [-0.57, 1.73, 38.22], [-1.42, 4.73, 38.18], [-14.97, 4.13, 35.75], [-2.26, 2.33, 35.8], [-0.57, 1.74, 33.28], [-1.42, 4.73, 33.28], [-14.95, 4.18, 30.31], [-2.19, 2.35, 30.69], [-1.29, 1.24, 27.77], [-1.99, 4.43, 28.28], [-5.66, 8.92, 38.22], [-6.5, 1.13, 38.18], [-4.8, 0.53, 35.75], [-7.35, 9.52, 35.8], [-5.65, 8.92, 33.28], [-6.5, 1.14, 33.28], [-4.85, 0.54, 30.98], [-7.23, 9.49, 30.92], [-5.82, 8.21, 28.29], [-6.56, 0.45, 28.45], [-3.96, 2.93, 38.22], [-4.81, 5.92, 38.18], [-3.11, 5.33, 35.75], [-5.65, 3.53, 35.8], [-3.96, 2.93, 33.28], [-4.81, 5.93, 33.28], [-3.06, 5.35, 30.84], [-5.62, 3.57, 30.85], [-4.26, 2.53, 28.44], [-4.58, 5.5, 28.39], [-9.05, 10.12, 38.22], [-9.89, 2.33, 38.18], [-8.19, 1.73, 35.75], [-10.73, 10.72, 35.8], [-9.04, 10.12, 33.28], [-9.89, 2.33, 33.28], [-8.16, 1.75, 30.79], [-10.65, 0.05, 30.68], [-9.48, 1.05, 27.67], [-10.18, 3.86, 28.31], [-7.35, 4.13, 38.22], [-8.2, 7.12, 38.18], [-6.5, 6.53, 35.75], [-9.04, 4.73, 35.8], [-7.35, 4.13, 33.28], [-8.2, 7.13, 33.28], [-6.59, 6.44, 30.88], [-9.2, 4.83, 30.62], [-7.28, 4.09, 28.42], [-8.44, 9.42, 28.81]], "relaxed_positions_A": [[-1.7, 8.13, 6.59], [-5.93, 8.14, 6.58], [-3.82, 9.62, 6.81], [-7.63, 9.26, 6.91], [-6.13, 0.01, 7.14], [-1.49, 0.01, 7.14], [-5.7, 6.74, 8.59], [-1.93, 6.74, 8.59], [-5.82, 1.2, 8.75], [-1.81, 1.2, 8.75], [-3.82, 8.34, 8.62], [-7.63, 5.55, 8.74], [-7.63, 2.13, 8.68], [-3.81, 0.68, 8.46], [-7.62, 8.57, 8.74], [-3.81, 5.23, 8.67], [-6.03, 10.75, 10.28], [-5.37, 2.71, 10.13], [-2.26, 2.71, 10.13], [-1.6, 10.75, 10.28], [-7.63, 4.05, 10.43], [-3.81, 9.31, 10.67], [-7.63, 9.36, 10.66], [-3.81, 4.12, 10.44], [-1.6, 8.11, 10.91], [-2.24, 5.39, 10.95], [-5.38, 5.39, 10.94], [-6.03, 8.11, 10.92], [-1.91, 1.35, 12.48], [-5.72, 1.35, 12.48], [-1.91, 6.74, 12.48], [-5.72, 6.74, 12.48], [-7.63, 2.7, 12.48], [-3.81, 0.0, 12.48], [-3.81, 7.63, 12.48], [-7.63, 5.85, 12.48], [-3.81, 3.16, 12.48], [-7.63, 10.32, 12.48], [-2.23, 5.39, 14.06], [-1.58, 8.09, 14.06], [-6.05, 8.09, 14.06], [-5.39, 5.39, 14.06], [-3.81, 9.44, 14.38], [-7.63, 4.04, 14.38], [-3.81, 4.04, 14.38], [-7.63, 9.44, 14.38], [-5.39, 2.7, 14.71], [-6.05, 0.0, 14.71], [-1.58, 0.0, 14.71], [-2.23, 2.7, 14.71], [-5.72, 6.74, 16.29], [-1.91, 6.74, 16.29], [-5.72, 1.35, 16.29], [-1.91, 1.35, 16.29], [-3.81, 8.09, 16.29], [-7.63, 5.39, 16.29], [-7.63, 2.23, 16.29], [-3.81, 0.46, 16.29], [-7.63, 8.55, 16.29], [-3.81, 4.93, 16.29], [-6.05, 0.0, 17.87], [-5.39, 2.7, 17.87], [-2.23, 2.7, 17.87], [-1.58, 0.0, 17.87], [-7.63, 4.04, 18.19], [-3.81, 9.44, 18.19], [-7.63, 9.44, 18.19], [-3.81, 4.04, 18.19], [-1.58, 8.09, 18.52], [-2.23, 5.39, 18.52], [-5.39, 5.39, 18.52], [-6.05, 8.09, 18.52], [-1.91, 1.35, 20.1], [-5.72, 1.35, 20.1], [-1.91, 6.74, 20.1], [-5.72, 6.74, 20.1], [-7.63, 2.7, 20.1], [-3.81, 0.0, 20.1], [-3.81, 7.63, 20.1], [-7.63, 5.85, 20.1], [-3.81, 3.16, 20.1], [-7.63, 10.32, 20.1], [-2.23, 5.39, 21.65], [-1.61, 8.09, 21.71], [-6.06, 8.16, 21.56], [-5.35, 5.36, 21.58], [-3.9, 9.24, 21.94], [-7.53, 4.13, 22.08], [-3.81, 4.14, 22.11], [-7.6, 9.37, 21.98], [-5.4, 2.76, 22.36], [-5.97, 10.79, 22.31], [-1.64, 10.75, 22.4], [-2.2, 2.72, 22.42], [-5.61, 6.51, 24.59], [-1.95, 6.74, 23.97], [-5.82, 1.33, 23.78], [-1.81, 1.31, 23.83], [-3.93, 8.22, 24.02], [-7.5, 5.56, 23.85], [-7.65, 2.17, 23.86], [-3.81, 0.92, 24.22], [-7.63, 8.65, 23.92], [-3.8, 5.17, 23.91], [-6.21, 10.8, 25.27], [-1.39, 0.21, 25.67], [-3.96, 9.85, 25.72], [-15.23, 9.33, 25.86], [-1.68, 8.1, 26.08], [-6.0, 8.35, 26.27], [-9.32, 8.13, 6.59], [-13.55, 8.14, 6.58], [-11.44, 9.62, 6.81], [-0.0, 9.26, 6.91], [-13.76, 0.01, 7.14], [-9.12, 0.01, 7.14], [-13.32, 6.74, 8.59], [-9.55, 6.74, 8.59], [-13.44, 1.2, 8.75], [-9.44, 1.2, 8.75], [-11.44, 8.34, 8.62], [-15.25, 5.55, 8.74], [-15.25, 2.13, 8.68], [-11.44, 0.68, 8.46], [-15.25, 8.57, 8.74], [-11.44, 5.23, 8.67], [-13.65, 10.75, 10.28], [-13.0, 2.71, 10.13], [-9.88, 2.71, 10.13], [-9.22, 10.75, 10.28], [-0.0, 4.05, 10.43], [-11.44, 9.31, 10.67], [-0.0, 9.36, 10.66], [-11.44, 4.12, 10.44], [-9.22, 8.11, 10.91], [-9.87, 5.39, 10.95], [-13.01, 5.39, 10.94], [-13.65, 8.11, 10.92], [-9.53, 1.35, 12.48], [-13.34, 1.35, 12.48], [-9.53, 6.74, 12.48], [-13.34, 6.74, 12.48], [-15.25, 2.7, 12.48], [-11.44, 0.0, 12.48], [-11.44, 7.63, 12.48], [-15.25, 5.85, 12.48], [-11.44, 3.16, 12.48], [-15.25, 10.32, 12.48], [-9.86, 5.39, 14.06], [-9.2, 8.09, 14.06], [-13.67, 8.09, 14.06], [-13.02, 5.39, 14.06], [-11.44, 9.44, 14.38], [-15.25, 4.04, 14.38], [-11.44, 4.04, 14.38], [-15.25, 9.44, 14.38], [-13.02, 2.7, 14.71], [-13.67, 0.0, 14.71], [-9.2, 0.0, 14.71], [-9.86, 2.7, 14.71], [-13.34, 6.74, 16.29], [-9.53, 6.74, 16.29], [-13.34, 1.35, 16.29], [-9.53, 1.35, 16.29], [-11.44, 8.09, 16.29], [-15.25, 5.39, 16.29], [-15.25, 2.23, 16.29], [-11.44, 0.46, 16.29], [-15.25, 8.55, 16.29], [-11.44, 4.93, 16.29], [-13.67, 0.0, 17.87], [-13.02, 2.7, 17.87], [-9.86, 2.7, 17.87], [-9.2, 0.0, 17.87], [-15.25, 4.04, 18.19], [-11.44, 9.44, 18.19], [-15.25, 9.44, 18.19], [-11.44, 4.04, 18.19], [-9.2, 8.09, 18.52], [-9.86, 5.39, 18.52], [-13.02, 5.39, 18.52], [-13.67, 8.09, 18.52], [-9.53, 1.35, 20.1], [-13.34, 1.35, 20.1], [-9.53, 6.74, 20.1], [-13.34, 6.74, 20.1], [-15.25, 2.7, 20.1], [-11.44, 0.0, 20.1], [-11.44, 7.63, 20.1], [-15.25, 5.85, 20.1], [-11.44, 3.16, 20.1], [-15.25, 10.32, 20.1], [-9.83, 5.37, 21.64], [-9.2, 8.1, 21.67], [-13.69, 8.1, 21.67], [-13.03, 5.36, 21.64], [-11.44, 9.36, 21.95], [-0.02, 4.07, 22.12], [-11.44, 4.12, 22.11], [-0.02, 9.36, 22.0], [-12.97, 2.69, 22.49], [-13.69, 10.77, 22.36], [-9.2, 10.78, 22.33], [-9.9, 2.7, 22.42], [-13.31, 6.65, 23.9], [-9.5, 6.68, 23.84], [-13.39, 1.24, 23.85], [-9.48, 1.3, 23.78], [-11.43, 8.14, 23.85], [-0.04, 5.54, 23.81], [-15.21, 2.12, 23.93], [-11.43, 0.46, 23.92], [0.02, 8.66, 23.92], [-11.42, 5.17, 23.84], [-13.62, 0.13, 25.71], [-9.22, 0.2, 25.64], [-11.42, 9.51, 25.68], [-7.68, 9.47, 25.76], [-9.33, 7.98, 25.92], [-13.54, 7.95, 26.04], [-10.74, 5.27, 38.27], [-11.59, 8.26, 38.24], [-9.89, 7.66, 35.81], [-12.43, 5.87, 35.85], [-10.74, 5.27, 33.34], [-11.59, 8.27, 33.34], [-9.94, 7.7, 30.96], [-12.41, 5.79, 30.71], [-9.41, 7.0, 27.8], [-11.18, 9.39, 28.71], [-14.13, 6.47, 38.27], [-14.98, 9.46, 38.24], [-13.28, 8.86, 35.81], [-0.57, 7.07, 35.85], [-14.13, 6.47, 33.34], [-14.97, 9.46, 33.34], [-13.23, 9.01, 30.93], [-0.42, 7.17, 30.67], [-13.42, 7.12, 28.04], [-15.08, 9.52, 28.7], [-12.44, 0.48, 38.27], [-13.28, 3.47, 38.24], [-11.58, 2.87, 35.81], [-14.13, 1.08, 35.85], [-12.43, 0.48, 33.34], [-13.28, 3.47, 33.34], [-11.64, 2.83, 30.72], [-14.42, 1.11, 30.64], [-13.16, 0.8, 27.92], [-12.91, 3.95, 28.32], [-2.27, 7.67, 38.27], [-3.12, 10.66, 38.24], [-1.42, 10.06, 35.81], [-3.96, 8.27, 35.85], [-2.27, 7.67, 33.34], [-3.11, 10.66, 33.34], [-1.52, 10.09, 30.94], [-3.97, 8.32, 30.79], [-2.07, 7.59, 28.14], [-3.5, 10.32, 28.69], [-0.57, 1.67, 38.27], [-1.42, 4.67, 38.24], [-14.97, 4.07, 35.81], [-2.26, 2.28, 35.85], [-0.57, 1.68, 33.34], [-1.42, 4.67, 33.34], [-15.04, 4.1, 30.41], [-2.21, 2.28, 30.72], [-1.24, 1.19, 27.72], [-1.89, 4.4, 28.26], [-5.66, 8.86, 38.27], [-6.5, 1.07, 38.24], [-4.81, 0.48, 35.81], [-7.35, 9.47, 35.85], [-5.65, 8.87, 33.34], [-6.5, 1.08, 33.34], [-4.86, 0.5, 31.0], [-7.26, 9.42, 31.0], [-5.81, 8.37, 28.42], [-6.64, 0.7, 28.49], [-3.96, 2.87, 38.27], [-4.81, 5.87, 38.24], [-3.11, 5.27, 35.81], [-5.65, 3.47, 35.85], [-3.96, 2.87, 33.34], [-4.81, 5.87, 33.34], [-3.11, 5.33, 30.82], [-5.62, 3.53, 30.87], [-4.21, 2.58, 28.42], [-4.66, 5.57, 28.29], [-9.05, 10.06, 38.27], [-9.89, 2.27, 38.24], [-8.19, 1.67, 35.81], [-10.74, 10.66, 35.85], [-9.04, 10.06, 33.34], [-9.89, 2.28, 33.34], [-8.17, 1.72, 30.85], [-10.6, -0.02, 30.69], [-9.61, 1.19, 27.64], [-10.33, 4.06, 28.15], [-7.35, 4.07, 38.27], [-8.2, 7.06, 38.24], [-6.5, 6.47, 35.81], [-9.04, 4.67, 35.85], [-7.35, 4.07, 33.34], [-8.2, 7.07, 33.34], [-6.64, 6.37, 30.89], [-9.23, 4.78, 30.55], [-7.33, 4.02, 28.36], [-8.49, 9.6, 28.88]], "largest_force_eV_per_A": 0.033}, "notes_on_the_results": {"warnings": ["La₂Zr₂O₇'s bare levels, and so the dipole, are those of its partly filled plane, and may be far from a real surface's. So may the line-up, where the crystals hardly bond.", "The joined cell has rearranged, moving an atom of Zn in YZn by 2.6 Å, and another search could end elsewhere."]}, "run_times": ["structure search with the learned potential PET-MAD and D3 (310 atoms): 763 s on 16 vCPUs (AMD EPYC).", "r²SCAN+rVV10 potentials and edges of a bulk crystal in our DFT code (22 atoms): 9 s on 16 vCPUs (AMD EPYC).", "HSE06 band edges of a bulk crystal in our DFT code (22 atoms): 13 s on 60 vCPUs (AMD EPYC).", "r²SCAN+rVV10 relaxation of a slab in our DFT code, 3 runs (90 to 310 atoms): 82 to 2,578 s each on 16 vCPUs (AMD EPYC).", "r²SCAN+rVV10 single point of a slab in our DFT code (310 atoms): 513 s on 60 vCPUs (AMD EPYC).", "r²SCAN+rVV10 single point of a slab in our DFT code, 2 runs (90 to 220 atoms): 105 to 345 s each on 16 vCPUs (AMD EPYC, Intel Xeon)."]}